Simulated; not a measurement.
{"material": "R-3c Al₂O₃(0001) on P4/nmm LaOF(101)", "family": "junctions of semiconductors and insulators", "design": {"substrate": "LaOF", "film": "Al2O3", "fit": 1}, "method": "One abrupt interface between two stoichiometric slabs in vacuum, at 0 K, with the film strained to the substrate. Indices are on the axes of each space group's standard setting. Each crystal was relaxed beforehand in r²SCAN+rVV10 in VASP. The learned potential PET-MAD ranked its faces and endings, and with D3 chose the arrangement, and but for magnetic metals and some other magnets set the film's thinning and inner displacements and each slab's far face, which DFT holds as they are. r²SCAN+rVV10 in our DFT code (PAW, 480 eV, dipole correction) relaxed up to 6 Å on each side of the interface, and the same atoms of each slab alone, for up to three pairs of endings. The values are those of the pair with the highest work of separation less the cost of its two cuts, which is the potential's less what the bare slabs gain in DFT. Band edges are those of the unstrained bulk crystals in HSE06, plus any spin–orbit shift from r²SCAN in VASP, lined up by the atoms' potentials in each slab's middle, and followed to the interface along any field there.", "check_against_measurements": {"summary": "The valence offsets were compared with published measurements on 103 pairs, whatever face was measured, and the conduction offsets on 40, many of them derived from measured gaps. They were 0.91 and 0.93 eV off (root mean square). Half of the valence offsets were within 0.38 eV, but 19 missed by over 1 eV, and the worst by 3.9 eV. Sorted afterwards, those with a face that is said to be made neutral by a partly filled plane, or with a warning of a field, did no better than predicting no change, and those with a gap of over 6 eV were about 1.2 eV off. The work and the dipole are unchecked. About a fifth of the library was added after this comparison: most of its magnets, ordered alloys and semimetals, every crystal of over 24 atoms, and those with Pr, Nd or a noble gas.", "properties": {"valence offset": {"bar": "missed, with a mean error in a change of 0.92 eV, against a bar of 0.35 and 1.76 for predicting no change", "least_change_taken_as_resolved": "0.95 eV"}, "conduction offset": {"bar": "missed, with a mean error in a change of 0.70 eV, against a bar of 0.35 and 1.42 for predicting no change", "least_change_taken_as_resolved": "0.95 eV"}}}, "known_limit": "Our DFT code often warns that a k-mesh, which is shifted off Γ, lacks the crystal's symmetry. For 107 bulk crystals with that warning, the HSE06 gaps were within 0.1 eV of VASP's. Its effect on the slabs is untested.", "warnings": ["Nothing tests how far the two crystals would react in time, or whether this interface could be grown. Other faces, endings or oxygen contents can give very different values."], "caution": "Some of these results are doubtful; see the notes after them.", "substrate": {"formula": "LaOF", "space_group": "P4/nmm", "lattice_lengths_A": [4.059, 4.059, 5.797], "face": "(101)", "cells_in_the_ending": 1, "outer_planes_before_relaxing": "OF, La₂ at 0.8 Å, OF at 1.7 Å", "on_the_relaxed_bare_face": "each element's outermost atom lies at a depth of 0.0 Å for O, 0.0 Å for F and 0.7 Å for La", "hse06_gap_eV": 6.39, "r2scan_rvv10_gap_without_spin_orbit_coupling_eV": 5.02, "spin_orbit_coupling_included": true, "bare_ionisation_energy_eV": 6.68, "bare_electron_affinity_eV": 0.29}, "film": {"formula": "Al2O3", "space_group": "R-3c", "lattice_lengths_A": [4.749, 4.749, 12.952], "face": "(0001)", "cells_in_the_ending": 1, "outer_planes_before_relaxing": "Al, O₃ at 0.8 Å, Al at 1.7 Å, Al at 2.2 Å", "on_the_relaxed_bare_face": "each element's outermost atom lies at a depth of 0.0 Å for Al and 0.2 Å for O", "note": "The lattice lengths are the unstrained crystal's, and the bare levels the strained film's.", "hse06_gap_eV": 8.2, "r2scan_rvv10_gap_without_spin_orbit_coupling_eV": 7.18, "spin_orbit_coupling_included": false, "bare_ionisation_energy_eV": 7.36, "bare_electron_affinity_eV": -0.83}, "fit": "3 cells of Al₂O₃(0001) on 2 of LaOF(101), with [1-100] along [010], in 57.4 Å² and 192 atoms; the film is strained by −0.7% and −1.3% in the plane and +0.6% along its normal", "values": {"valence_offset_eV": -0.05, "conduction_offset_eV": 1.76, "work_of_separation_J_per_m2": 1.6, "shortest_distance_across_A": 1.79, "interface_dipole_eV": 0.63, "alignment": "between types I and II, as the two valence edges are nearly level"}, "standard_errors": {}, "definitions": {"valence_offset_eV": "The film's valence edge less the substrate's.", "conduction_offset_eV": "The film's conduction edge less the substrate's.", "work_of_separation_J_per_m2": "The energy to part the interface into two relaxed slabs, with the film still strained.", "shortest_distance_across_A": "The shortest distance between an atom of the substrate and one of the film.", "interface_dipole_eV": "How far joining raises the film's levels against the substrate's, from where a common vacuum level puts them."}, "search": ["the learned potential PET-MAD, with D3's dispersion, relaxed 32 placings, and has a work of separation of 1.59 J/m² for this one", "LaOF ends, before relaxing and in one cell of its face, in OF, La₂ at 0.8 Å, OF at 1.7 Å", "Al₂O₃ ends, before relaxing and in one cell of its face, in Al, O₃ at 0.8 Å, Al at 1.7 Å, Al at 2.2 Å"], "other_endings": [], "bonding": "shortest distance across 1.79 Å (Al–O, the film's atom first); contacts within 1.17 times their covalent radii and 0.7 Å of both atoms' shortest: Al–O 3.5 per nm² at 1.79–1.81 Å, Al–F 1.7 per nm² at 1.80 Å, O–La 7.0 per nm² at 2.66–2.97 Å", "structure": {"cell_A": [[-8.117, 0.0, 0.0], [-4.059, -7.077, 0.0], [0.0, 0.0, 50.4]], "symbols": "O F La La O F O F La La O F O F La La O F O F La La O F O F La La O F O F La La O F O F La La O F O F La La O F O F La La O F O F La La O F O F La La O F O F La La O F Al O O O Al Al O O O Al Al O O O Al Al O O O Al Al O O O Al Al O O O Al Al O O O Al Al O O O Al Al O O O Al Al O O O Al Al O O O Al Al O O O Al Al O O O Al Al O O O Al Al O O O Al Al O O O Al Al O O O Al Al O O O Al Al O O O Al Al O O O Al Al O O O Al Al O O O Al Al O O O Al Al O O O Al", "substrate_atoms": 72, "positions_from_the_learned_potential_A": [[-6.09, -5.75, 7.26], [-8.11, -2.17, 7.28], [-8.11, -6.72, 7.94], [-6.09, -3.56, 8.15], [-8.12, -4.58, 8.9], [-6.09, -1.02, 8.93], [-6.09, -3.41, 10.52], [-8.11, -6.93, 10.5], [-8.12, -4.42, 11.25], [-6.09, -1.22, 11.47], [-8.12, -2.23, 12.2], [-6.09, -5.77, 12.2], [-6.09, -1.07, 13.86], [-8.12, -4.61, 13.86], [-8.12, -2.1, 14.58], [-6.09, -5.96, 14.81], [-8.12, -6.98, 15.53], [-6.09, -3.44, 15.53], [-6.09, -5.82, 17.19], [-8.12, -2.28, 17.19], [-8.12, -6.85, 17.91], [-6.09, -3.63, 18.13], [-8.12, -4.66, 18.85], [-6.09, -1.12, 18.85], [-6.09, -3.49, 20.51], [-8.12, -7.03, 20.51], [-8.15, -4.55, 21.21], [-6.07, -1.27, 21.42], [-8.09, -2.3, 22.15], [-6.24, -5.88, 22.34], [-6.04, -0.94, 23.88], [-9.19, -4.43, 23.85], [-8.03, -2.41, 24.4], [-5.75, -6.13, 24.87], [-7.97, -6.49, 25.49], [-6.01, -3.74, 24.42], [-10.15, -5.75, 7.26], [-4.05, -2.17, 7.28], [-4.06, -6.72, 7.94], [-10.15, -3.56, 8.15], [-4.06, -4.58, 8.9], [-2.03, -1.02, 8.93], [-2.03, -3.41, 10.52], [-4.06, -6.93, 10.5], [-4.06, -4.42, 11.25], [-2.03, -1.22, 11.47], [-4.06, -2.23, 12.2], [-10.15, -5.77, 12.2], [-2.03, -1.07, 13.86], [-4.06, -4.61, 13.86], [-4.06, -2.1, 14.58], [-10.15, -5.96, 14.81], [-4.06, -6.98, 15.53], [-2.03, -3.44, 15.53], [-10.15, -5.82, 17.19], [-4.06, -2.28, 17.19], [-4.06, -6.85, 17.91], [-10.15, -3.63, 18.13], [-4.06, -4.66, 18.85], [-2.03, -1.12, 18.85], [-2.03, -3.49, 20.51], [-4.06, -7.03, 20.51], [-4.05, -4.55, 21.24], [-2.04, -1.3, 21.46], [-4.04, -2.32, 22.28], [-10.11, -5.93, 21.73], [-2.0, -1.17, 23.91], [-3.84, -5.52, 23.57], [-4.12, -1.87, 24.56], [-10.3, -6.08, 25.3], [-8.05, -0.51, 25.65], [-3.64, -3.99, 25.65], [-7.88, -1.3, 43.14], [-3.87, -6.71, 42.93], [-6.42, -2.11, 42.93], [-9.3, -6.9, 42.93], [-10.59, -6.02, 42.03], [-9.24, -3.66, 41.77], [-3.74, -5.29, 40.76], [-9.33, -5.29, 40.77], [-6.53, -0.42, 40.77], [-7.88, -1.31, 39.89], [-10.59, -6.02, 39.44], [-6.64, -2.03, 38.58], [-9.13, -2.03, 38.58], [-11.94, -6.94, 38.58], [-5.18, -1.31, 37.73], [-7.89, -1.31, 37.26], [-6.43, -0.58, 36.41], [-7.99, -2.94, 36.41], [-9.24, -5.11, 36.41], [-10.59, -6.02, 35.56], [-5.18, -6.02, 35.09], [-9.34, -6.75, 34.24], [-11.84, -6.75, 34.24], [-10.59, -4.58, 34.24], [-7.88, -1.31, 33.39], [-10.59, -6.03, 32.92], [-1.02, -0.58, 32.07], [-6.64, -0.58, 32.07], [-7.89, -2.75, 32.07], [-5.17, -1.31, 31.23], [-7.88, -1.31, 30.75], [-3.91, -6.74, 29.92], [-6.45, -2.05, 29.86], [-9.25, -6.92, 29.91], [-10.57, -6.03, 28.94], [-5.21, -6.02, 28.68], [-3.78, -5.4, 27.74], [-9.32, -5.22, 27.64], [-6.42, -0.41, 27.72], [-7.92, -1.15, 27.31], [-3.82, -3.66, 43.14], [-3.87, -1.99, 42.93], [-10.48, -4.47, 42.93], [-9.3, -2.18, 42.93], [-2.47, -1.3, 42.03], [-5.18, -6.02, 41.77], [-3.74, -0.57, 40.76], [-1.21, -0.57, 40.77], [-2.47, -2.78, 40.77], [-3.82, -3.67, 39.89], [-2.48, -1.3, 39.44], [-2.58, -4.39, 38.58], [-5.07, -4.39, 38.58], [-3.83, -2.22, 38.58], [-9.24, -3.66, 37.73], [-3.83, -3.67, 37.26], [-2.37, -2.94, 36.41], [-3.93, -5.3, 36.41], [-1.12, -0.39, 36.41], [-2.47, -1.31, 35.56], [-5.18, -1.3, 35.09], [-1.23, -2.03, 34.24], [-3.72, -2.03, 34.24], [-6.53, -6.94, 34.24], [-3.82, -3.66, 33.39], [-2.48, -1.31, 32.92], [-5.07, -2.94, 32.07], [-2.58, -2.94, 32.07], [-3.83, -5.11, 32.07], [-9.24, -3.66, 31.2], [-3.84, -3.67, 30.76], [-3.92, -2.05, 29.92], [-10.49, -4.41, 29.87], [-9.24, -2.22, 29.9], [-2.48, -1.32, 28.94], [-5.18, -1.33, 28.65], [-3.78, -0.64, 27.83], [-1.28, -0.5, 27.84], [-2.42, -2.8, 27.73], [-3.81, -3.72, 27.41], [-7.88, -6.02, 43.14], [-7.92, -4.35, 42.93], [-6.42, -6.83, 42.93], [-5.25, -4.54, 42.93], [-6.53, -3.66, 42.03], [-5.18, -1.31, 41.77], [-7.8, -2.93, 40.76], [-5.27, -2.93, 40.77], [-6.53, -5.14, 40.77], [-7.88, -6.02, 39.89], [-6.53, -3.66, 39.44], [-6.64, -6.75, 38.58], [-9.13, -6.75, 38.58], [-7.89, -4.58, 38.58], [-5.18, -6.02, 37.73], [-7.89, -6.03, 37.26], [-6.43, -5.3, 36.41], [-3.93, -0.58, 36.41], [-5.18, -2.75, 36.41], [-6.53, -3.67, 35.56], [-9.24, -3.66, 35.09], [-5.29, -4.39, 34.24], [-7.78, -4.39, 34.24], [-6.53, -2.22, 34.24], [-7.88, -6.02, 33.39], [-6.54, -3.67, 32.92], [-9.13, -5.3, 32.07], [-6.64, -5.3, 32.07], [-3.83, -0.39, 32.07], [-5.18, -6.03, 31.23], [-7.89, -6.01, 30.75], [-7.97, -4.39, 29.82], [-6.44, -6.74, 29.93], [-5.19, -4.54, 29.85], [-6.54, -3.65, 28.79], [-9.21, -3.65, 28.57], [-7.86, -2.88, 27.6], [-5.26, -2.86, 27.67], [-6.46, -5.18, 27.63], [-7.87, -6.12, 27.26]], "relaxed_positions_A": [[-6.09, -5.75, 7.26], [-8.11, -2.17, 7.28], [-8.11, -6.72, 7.94], [-6.09, -3.56, 8.15], [-8.12, -4.58, 8.9], [-6.09, -1.02, 8.93], [-6.09, -3.41, 10.52], [-8.11, -6.93, 10.5], [-8.12, -4.42, 11.25], [-6.09, -1.22, 11.47], [-8.12, -2.23, 12.2], [-6.09, -5.77, 12.2], [-6.09, -1.07, 13.86], [-8.12, -4.61, 13.86], [-8.12, -2.1, 14.58], [-6.09, -5.96, 14.81], [-8.12, -6.98, 15.53], [-6.09, -3.44, 15.53], [-6.09, -5.82, 17.19], [-8.12, -2.28, 17.19], [-8.12, -6.85, 17.91], [-6.09, -3.63, 18.13], [-8.12, -4.66, 18.85], [-6.09, -1.12, 18.85], [-6.09, -3.49, 20.51], [-8.12, -7.03, 20.51], [-8.15, -4.55, 21.22], [-6.07, -1.26, 21.43], [-8.09, -2.3, 22.14], [-6.25, -5.88, 22.33], [-6.04, -0.95, 23.89], [-9.21, -4.41, 23.83], [-8.02, -2.41, 24.4], [-5.75, -6.13, 24.91], [-7.97, -6.5, 25.48], [-6.01, -3.76, 24.38], [-10.15, -5.75, 7.26], [-4.05, -2.17, 7.28], [-4.06, -6.72, 7.94], [-10.15, -3.56, 8.15], [-4.06, -4.58, 8.9], [-2.03, -1.02, 8.93], [-2.03, -3.41, 10.52], [-4.06, -6.93, 10.5], [-4.06, -4.42, 11.25], [-2.03, -1.22, 11.47], [-4.06, -2.23, 12.2], [-10.15, -5.77, 12.2], [-2.03, -1.07, 13.86], [-4.06, -4.61, 13.86], [-4.06, -2.1, 14.58], [-10.15, -5.96, 14.81], [-4.06, -6.98, 15.53], [-2.03, -3.44, 15.53], [-10.15, -5.82, 17.19], [-4.06, -2.28, 17.19], [-4.06, -6.85, 17.91], [-10.15, -3.63, 18.13], [-4.06, -4.66, 18.85], [-2.03, -1.12, 18.85], [-2.03, -3.49, 20.51], [-4.06, -7.03, 20.51], [-4.04, -4.55, 21.25], [-2.03, -1.29, 21.47], [-4.04, -2.31, 22.28], [-10.11, -5.93, 21.72], [-1.99, -1.16, 23.91], [-3.86, -5.54, 23.56], [-4.1, -1.87, 24.56], [-10.3, -6.07, 25.3], [-8.05, -0.51, 25.64], [-3.63, -3.99, 25.64], [-7.89, -1.3, 43.13], [-3.87, -6.71, 42.92], [-6.43, -2.11, 42.91], [-9.31, -6.9, 42.92], [-10.59, -6.02, 42.01], [-9.24, -3.66, 41.76], [-3.74, -5.29, 40.75], [-9.33, -5.29, 40.75], [-6.54, -0.42, 40.76], [-7.89, -1.31, 39.87], [-10.6, -6.02, 39.42], [-6.64, -2.03, 38.57], [-9.14, -2.03, 38.57], [-11.95, -6.94, 38.57], [-5.18, -1.31, 37.72], [-7.89, -1.31, 37.25], [-6.43, -0.58, 36.4], [-8.0, -2.94, 36.4], [-9.24, -5.11, 36.4], [-10.59, -6.03, 35.55], [-5.19, -6.02, 35.08], [-9.35, -6.75, 34.23], [-11.84, -6.75, 34.22], [-10.6, -4.58, 34.23], [-7.89, -1.31, 33.38], [-10.6, -6.03, 32.91], [-1.02, -0.58, 32.05], [-6.64, -0.58, 32.06], [-7.89, -2.75, 32.06], [-5.18, -1.31, 31.22], [-7.89, -1.31, 30.74], [-3.92, -6.75, 29.9], [-6.45, -2.05, 29.84], [-9.26, -6.92, 29.9], [-10.58, -6.03, 28.93], [-5.21, -6.02, 28.66], [-3.78, -5.41, 27.72], [-9.33, -5.22, 27.62], [-6.42, -0.41, 27.7], [-7.93, -1.15, 27.31], [-3.83, -3.66, 43.13], [-3.87, -1.99, 42.92], [-10.49, -4.47, 42.91], [-9.31, -2.18, 42.92], [-2.48, -1.3, 42.01], [-5.18, -6.02, 41.76], [-3.74, -0.57, 40.75], [-1.21, -0.57, 40.75], [-2.48, -2.78, 40.76], [-3.83, -3.67, 39.87], [-2.48, -1.3, 39.42], [-2.58, -4.39, 38.57], [-5.08, -4.39, 38.57], [-3.83, -2.22, 38.57], [-9.24, -3.66, 37.72], [-3.83, -3.67, 37.25], [-2.37, -2.94, 36.4], [-3.94, -5.3, 36.4], [-1.12, -0.39, 36.4], [-2.48, -1.31, 35.55], [-5.19, -1.3, 35.08], [-1.23, -2.03, 34.23], [-3.72, -2.03, 34.22], [-6.54, -6.94, 34.23], [-3.83, -3.66, 33.38], [-2.48, -1.31, 32.91], [-5.08, -2.94, 32.05], [-2.59, -2.94, 32.06], [-3.83, -5.11, 32.06], [-9.24, -3.66, 31.19], [-3.84, -3.67, 30.74], [-3.93, -2.05, 29.91], [-10.49, -4.41, 29.85], [-9.24, -2.21, 29.88], [-2.49, -1.32, 28.92], [-5.18, -1.33, 28.64], [-3.79, -0.64, 27.81], [-1.29, -0.49, 27.82], [-2.42, -2.8, 27.71], [-3.81, -3.72, 27.41], [-7.89, -6.02, 43.13], [-7.93, -4.35, 42.92], [-6.43, -6.83, 42.91], [-5.25, -4.54, 42.92], [-6.53, -3.66, 42.01], [-5.18, -1.31, 41.76], [-7.8, -2.93, 40.75], [-5.27, -2.93, 40.75], [-6.54, -5.14, 40.76], [-7.89, -6.02, 39.87], [-6.54, -3.66, 39.42], [-6.64, -6.75, 38.57], [-9.14, -6.75, 38.57], [-7.89, -4.58, 38.57], [-5.18, -6.02, 37.72], [-7.89, -6.03, 37.25], [-6.43, -5.3, 36.4], [-3.94, -0.58, 36.4], [-5.18, -2.75, 36.4], [-6.53, -3.67, 35.55], [-9.24, -3.66, 35.08], [-5.29, -4.39, 34.23], [-7.78, -4.39, 34.22], [-6.54, -2.22, 34.23], [-7.89, -6.02, 33.38], [-6.54, -3.67, 32.91], [-9.14, -5.3, 32.05], [-6.64, -5.3, 32.06], [-3.83, -0.39, 32.06], [-5.19, -6.04, 31.22], [-7.89, -6.01, 30.73], [-7.97, -4.39, 29.8], [-6.44, -6.74, 29.92], [-5.2, -4.54, 29.83], [-6.54, -3.65, 28.78], [-9.22, -3.64, 28.56], [-7.86, -2.88, 27.59], [-5.26, -2.86, 27.66], [-6.46, -5.18, 27.6], [-7.88, -6.12, 27.25]], "largest_force_eV_per_A": 0.055}, "notes_on_the_results": {"warnings": ["The joined cell has rearranged, moving an atom of F in LaOF by 1.7 Å, and another search could end elsewhere."]}, "run_times": ["structure search with the learned potential PET-MAD and D3 (192 atoms): 591 s on 16 vCPUs (AMD EPYC).", "r²SCAN+rVV10 potentials and edges of a bulk crystal in our DFT code, 2 runs (6 to 10 atoms): 4 to 8 s each on 16 vCPUs (AMD EPYC).", "HSE06 band edges of a bulk crystal in our DFT code, 2 runs (6 to 10 atoms): 8 to 20 s each on 16 vCPUs (AMD EPYC, Intel Xeon).", "r²SCAN+rVV10 relaxation of a slab in our DFT code, 3 runs (72 to 192 atoms): 34 to 169 s each on 16 vCPUs (AMD EPYC, Intel Xeon).", "r²SCAN+rVV10 single point of a slab in our DFT code, 3 runs (72 to 192 atoms): 39 to 264 s each on 16 vCPUs (AMD EPYC, Intel Xeon)."]}